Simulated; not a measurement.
{"series": "Ordered monolayers: R–PO(OH)₂ → RPO₃H* + ½ H₂; bare NiAl(110); 4.33 molecules per nm²", "what_changes": "the tail", "about": "These values are gathered from the members' own records, and the series may have further members that aren't given here. A pair of members is compared in the methods that have both. The methods disagree on it if two put it in opposite orders, each by more than any stated margin, and it's otherwise too close to tell if one is within that margin. Signs are counted likewise. A percentage is null where the mean size is within the margin. Agreement between methods doesn't show that they're right.", "quantities": [{"quantity": "the energy of the equation, per molecule, in eV", "methods_and_checks": ["Plane-wave PAW DFT in VASP 6.6.1, at 0 K with no vibrations. rev-vdW-DF2 relaxed the structures, and r²SCAN+rVV10, optB88-vdW and BEEF-vdW are single points on those. These calculations missed our marks against measured monolayers, as their changes of work function are off by 69 to 87%, mostly too negative, and their energies are unchecked. A second, harder search of 55 random layers found a packing over 0.1 eV lower for 3 of them, by up to 0.3 eV (16%). It moved their changes of work function, which depend strongly on the packing, by about 0.14 eV (12%) on average, and by up to 1.6 eV."], "members": [{"member": "R = ethyl", "rev-vdW-DF2": -2.43, "r²SCAN+rVV10": -2.47, "optB88-vdW": -2.68, "BEEF-vdW": -2.14}, {"member": "R = butyl", "rev-vdW-DF2": -2.6, "r²SCAN+rVV10": -2.64, "optB88-vdW": -2.93, "BEEF-vdW": -2.31}, {"member": "R = pentafluorophenyl", "rev-vdW-DF2": -2.43, "r²SCAN+rVV10": -2.6, "optB88-vdW": -2.83, "BEEF-vdW": -1.94}, {"member": "R = phenyl", "rev-vdW-DF2": -2.55, "r²SCAN+rVV10": -2.63, "optB88-vdW": -2.87, "BEEF-vdW": -2.07}, {"member": "R = benzyl", "rev-vdW-DF2": -2.64, "r²SCAN+rVV10": -2.7, "optB88-vdW": -2.98, "BEEF-vdW": -2.18}, {"member": "R = octyl", "rev-vdW-DF2": -2.94, "r²SCAN+rVV10": -2.98, "optB88-vdW": -3.39, "BEEF-vdW": -2.62}, {"member": "R = 11-aminoundecyl", "rev-vdW-DF2": -3.28, "r²SCAN+rVV10": -3.32, "optB88-vdW": -3.86, "BEEF-vdW": -2.89}, {"member": "R = 11-hydroxyundecyl", "rev-vdW-DF2": -3.29, "r²SCAN+rVV10": -3.34, "optB88-vdW": -3.86, "BEEF-vdW": -2.91}, {"member": "R = undec-10-enyl", "rev-vdW-DF2": -3.15, "r²SCAN+rVV10": -3.19, "optB88-vdW": -3.69, "BEEF-vdW": -2.82}, {"member": "R = undecyl", "rev-vdW-DF2": -3.2, "r²SCAN+rVV10": -3.24, "optB88-vdW": -3.75, "BEEF-vdW": -2.83}, {"member": "R = 12,12,12-trifluorododecyl", "rev-vdW-DF2": -3.3, "r²SCAN+rVV10": -3.36, "optB88-vdW": -3.92, "BEEF-vdW": -2.94}, {"member": "R = dodecyl", "rev-vdW-DF2": -3.28, "r²SCAN+rVV10": -3.32, "optB88-vdW": -3.86, "BEEF-vdW": -2.88}, {"member": "R = octadecyl", "rev-vdW-DF2": -3.77, "r²SCAN+rVV10": -3.79, "optB88-vdW": -4.58, "BEEF-vdW": -3.28}], "agreement": {"margin": 0.1, "all methods": {"on_each_member's_sign": {"agree": 13, "disagree": 0}, "on_each_pair's_order": {"agree": 55, "disagree": 1, "too_close_to_tell": 22}}, "r²SCAN+rVV10 against rev-vdW-DF2": {"on_each_member's_sign": {"agree": 13, "disagree": 0}, "on_each_pair's_order": {"agree": 60, "disagree": 0, "too_close_to_tell": 18}, "mean_difference": -0.0554, "mean_absolute_difference_as_percent_of_the_mean_size": 1.9, "mean_absolute_difference_in_changes_between_members_as_percent_of_their_mean_size": 6.7}, "optB88-vdW against rev-vdW-DF2": {"on_each_member's_sign": {"agree": 13, "disagree": 0}, "on_each_pair's_order": {"agree": 61, "disagree": 0, "too_close_to_tell": 17}, "mean_difference": -0.488, "mean_absolute_difference_as_percent_of_the_mean_size": 16.3, "mean_absolute_difference_in_changes_between_members_as_percent_of_their_mean_size": 37.1}, "BEEF-vdW against rev-vdW-DF2": {"on_each_member's_sign": {"agree": 13, "disagree": 0}, "on_each_pair's_order": {"agree": 58, "disagree": 0, "too_close_to_tell": 20}, "mean_difference": 0.388, "mean_absolute_difference_as_percent_of_the_mean_size": 13.0, "mean_absolute_difference_in_changes_between_members_as_percent_of_their_mean_size": 17.6}}}, {"quantity": "the change of work function, in eV", "methods_and_checks": ["Plane-wave PAW DFT in VASP 6.6.1, at 0 K with no vibrations. rev-vdW-DF2 relaxed the structures, and r²SCAN+rVV10, optB88-vdW and BEEF-vdW are single points on those. These calculations missed our marks against measured monolayers, as their changes of work function are off by 69 to 87%, mostly too negative, and their energies are unchecked. A second, harder search of 55 random layers found a packing over 0.1 eV lower for 3 of them, by up to 0.3 eV (16%). It moved their changes of work function, which depend strongly on the packing, by about 0.14 eV (12%) on average, and by up to 1.6 eV."], "members": [{"member": "R = ethyl", "rev-vdW-DF2": -1.96, "r²SCAN+rVV10": -2.07, "optB88-vdW": -1.94, "BEEF-vdW": -1.9}, {"member": "R = butyl", "rev-vdW-DF2": -1.92, "r²SCAN+rVV10": -2.03, "optB88-vdW": -1.89, "BEEF-vdW": -1.86}, {"member": "R = pentafluorophenyl", "rev-vdW-DF2": -0.43, "r²SCAN+rVV10": -0.59, "optB88-vdW": -0.4, "BEEF-vdW": -0.33}, {"member": "R = phenyl", "rev-vdW-DF2": -2.0, "r²SCAN+rVV10": -2.13, "optB88-vdW": -2.0, "BEEF-vdW": -1.94}, {"member": "R = benzyl", "rev-vdW-DF2": -1.66, "r²SCAN+rVV10": -1.76, "optB88-vdW": -1.65, "BEEF-vdW": -1.61}, {"member": "R = octyl", "rev-vdW-DF2": -1.92, "r²SCAN+rVV10": -2.03, "optB88-vdW": -1.9, "BEEF-vdW": -1.86}, {"member": "R = 11-aminoundecyl", "rev-vdW-DF2": -2.87, "r²SCAN+rVV10": -3.01, "optB88-vdW": -2.85, "BEEF-vdW": -2.79}, {"member": "R = 11-hydroxyundecyl", "rev-vdW-DF2": -1.82, "r²SCAN+rVV10": -1.94, "optB88-vdW": -1.81, "BEEF-vdW": -1.76}, {"member": "R = undec-10-enyl", "rev-vdW-DF2": -1.61, "r²SCAN+rVV10": -1.72, "optB88-vdW": -1.6, "BEEF-vdW": -1.57}, {"member": "R = undecyl", "rev-vdW-DF2": -1.89, "r²SCAN+rVV10": -2.01, "optB88-vdW": -1.88, "BEEF-vdW": -1.84}, {"member": "R = 12,12,12-trifluorododecyl", "rev-vdW-DF2": -0.19, "r²SCAN+rVV10": -0.29, "optB88-vdW": -0.17, "BEEF-vdW": -0.12}, {"member": "R = dodecyl", "rev-vdW-DF2": -1.91, "r²SCAN+rVV10": -2.03, "optB88-vdW": -1.9, "BEEF-vdW": -1.86}, {"member": "R = octadecyl", "rev-vdW-DF2": -1.92, "r²SCAN+rVV10": -2.02, "optB88-vdW": -1.92, "BEEF-vdW": -1.87}], "agreement": {"margin": 0.3, "all methods": {"on_each_member's_sign": {"agree": 12, "disagree": 0, "too_close_to_tell": 1}, "on_each_pair's_order": {"agree": 35, "disagree": 0, "too_close_to_tell": 43}}, "r²SCAN+rVV10 against rev-vdW-DF2": {"on_each_member's_sign": {"agree": 12, "disagree": 0, "too_close_to_tell": 1}, "on_each_pair's_order": {"agree": 37, "disagree": 0, "too_close_to_tell": 41}, "mean_difference": -0.118, "mean_absolute_difference_as_percent_of_the_mean_size": 6.9, "mean_absolute_difference_in_changes_between_members_as_percent_of_their_mean_size": 2.8}, "optB88-vdW against rev-vdW-DF2": {"on_each_member's_sign": {"agree": 12, "disagree": 0, "too_close_to_tell": 1}, "on_each_pair's_order": {"agree": 36, "disagree": 0, "too_close_to_tell": 42}, "mean_difference": 0.0146, "mean_absolute_difference_as_percent_of_the_mean_size": 0.9, "mean_absolute_difference_in_changes_between_members_as_percent_of_their_mean_size": 1.6}, "BEEF-vdW against rev-vdW-DF2": {"on_each_member's_sign": {"agree": 12, "disagree": 0, "too_close_to_tell": 1}, "on_each_pair's_order": {"agree": 35, "disagree": 0, "too_close_to_tell": 43}, "mean_difference": 0.0608, "mean_absolute_difference_as_percent_of_the_mean_size": 3.6, "mean_absolute_difference_in_changes_between_members_as_percent_of_their_mean_size": 2.4}}}]}